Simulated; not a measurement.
{"title": "Diffusion of He through Pd₂Si, as an interstitial", "series": ["He in silicides, between the sites", "Light impurities in Pd₂Si, between the sites"], "method": "Plane-wave PAW DFT in VASP 6.6.1, in a neutral periodic cell of the ideal crystal, of fixed size, with no spin–orbit coupling. The supercells have no spin, though PBEsol tested the guest's main structures for a moment. The learned potentials PET-MAD-S 1.6 and PET-OMAD-S 1.0 proposed structures and shaped the optimiser's steps, and give none of the values. r²SCAN relaxed them with quicker settings: a coarse 2×2×2 k-mesh, a smearing of 0.2 eV, a cutoff of 400 eV, and softer PAW datasets, some with fewer semicore shells. Those also gave the guest's force constants, by central differences with the host held still. Its final energies are single points at 500 eV, with the recommended or harder datasets, on a 5×5×4 mesh in the coarse mesh's density (Harris's energy), extrapolated from a smearing of 0.1 eV to none. For those each structure was given any symmetry that it had within 0.1 Å, and stretched to those datasets' lattice, which was relaxed at 800 eV. r²SCAN+rVV10, PBEsol and RPBE gave single points at those structures on the coarse mesh, stretched to each one's own lattice (for r²SCAN+rVV10 only to first order, by the pressure), and take r²SCAN's correction for the mesh and its force constants. Each relaxed its own gases and elements.", "search": "Between them the potentials found 14 forms and tried 103 paths. r²SCAN's runs on those that could matter numbered 35 for single points, 1 for relaxations and 5 for searches for saddles. Each new saddle that converged was followed down to its ends. Twenty random cases were searched again, harder and from another seed but with the same potentials. They gave no path that was over 0.02 eV (1%) lower. The guest may push out a host atom that stays near, but the crystal has no other defect. In a real film, grain boundaries are often much faster than the lattice.", "definitions": "A migration barrier is the highest saddle of the lowest path found on which the guest can travel without end in those directions, over its lowest form. Directions are on the conventional cell's three axes. The diffusivity is a lone interstitial's, from harmonic transition-state theory for each hop found, summed over the crystal's network of them. It counts only the guest's own vibrations, and leaves out the host's, tunnelling, recrossing, expansion, melting and changes of phase. The theory fails where a barrier is under a few kT, and an error of 0.1 eV is 0.75 decades at 400 °C. The activation energy and D₀ are those of the tangent to ln D against 1/kT. The permeability is the interstitials' steady flux times a film's thickness, with 1 bar of each named gas on one side and no guest on the other. It assumes a dilute solution, surfaces in equilibrium with the gases, and that no compound of the guest forms, so under a reactive gas it's only a coefficient, to be scaled down to the guest's real activity. A relaxation volume is the defect's swelling of the crystal at a fixed shape: the rise in the cell's pressure times its volume, over the bulk modulus for an even scaling of the perfect crystal. A free crystal's can differ much where the crystal is anisotropic or its atoms shift under pressure, and a small one even in sign. The strain energy is roughly what the even swelling would release, and hasn't been taken off.", "known_errors": "We found no sound measurement for this sort of guest and host, so these values are unchecked. In tests, a still finer mesh moved barriers by up to 0.04 eV (3%) in eight cases, harder datasets at 600 eV by up to 0.01 eV (1%) in six, and a self-consistent density by as much in five. The fine mesh's own correction can be 0.2 eV (about 10%), so the path that the coarse one chose may not be quite the lowest. The cell's size wasn't tested. Relaxation volumes come from the coarse mesh, and were up to 12% off for five interstitials, and probably about 20% for copper's vacancy, though one doubtful test gave 50%. A hop that seemed to lie well under the highest had only one single point, which can miss its top.", "host": {"name": "Pd₂Si", "structure": "Fe₂P type", "space_group": "P-62m (189)", "r²SCAN lattice constants, Å": [6.475, 6.475, 3.509], "r²SCAN bulk modulus, under a uniform stretch with no relaxation, GPa": 197, "supercell": "108 sites, about 11 Å or more from their images", "formation energy, eV per atom": {"r²SCAN": -0.69, "r²SCAN+rVV10": -0.7, "PBEsol": -0.76, "RPBE": -0.66}, "r²SCAN mean Bader charges, e": {"Pd": -0.39, "Si": 0.77}}, "traps": "In r²SCAN, the Pd vacancy binds this guest by 1.38 eV. In r²SCAN, the Si vacancy binds this guest by 1.01 eV. Such traps lower the effective diffusivity, but not the steady permeation by interstitials.", "values": {"migration barrier within the (0 0 1) plane, eV": {"static": {"r²SCAN": 1.74, "r²SCAN+rVV10": 1.7, "PBEsol": 1.52, "RPBE": 1.72}, "with zero-point energies": {"r²SCAN": 1.75, "r²SCAN+rVV10": 1.7, "PBEsol": 1.52, "RPBE": 1.73}}, "migration barrier in all three dimensions, eV": {"static": {"r²SCAN": 2.03, "r²SCAN+rVV10": 2.03, "PBEsol": 1.92, "RPBE": 1.98}, "with zero-point energies": {"r²SCAN": 2.03, "r²SCAN+rVV10": 2.03, "PBEsol": 1.92, "RPBE": 1.97}}, "agreement": "r²SCAN, r²SCAN+rVV10, PBEsol and RPBE put the lowest static barrier from 1.52 to 1.74 eV, a spread of 13% of r²SCAN's value.", "diffusivity in the fastest direction": {"direction, in r²SCAN at 400 °C": "within the (0 0 1) plane", "log₁₀ D, with D in m²/s": {"100 °C": {"r²SCAN": -29.9, "r²SCAN+rVV10": -29.3, "PBEsol": -26.9, "RPBE": -29.7}, "400 °C": {"r²SCAN": -19.3, "r²SCAN+rVV10": -19.0, "PBEsol": -17.7, "RPBE": -19.2}, "800 °C": {"r²SCAN": -14.5, "r²SCAN+rVV10": -14.3, "PBEsol": -13.4, "RPBE": -14.4}}, "activation energy at 400 °C, eV": {"r²SCAN": 1.75, "r²SCAN+rVV10": 1.71, "PBEsol": 1.52, "RPBE": 1.73}, "log₁₀ D₀ at 400 °C, with D₀ in m²/s": {"r²SCAN": -6.3, "r²SCAN+rVV10": -6.3, "PBEsol": -6.3, "RPBE": -6.3}}, "diffusivity in the slowest direction": {"direction, in r²SCAN at 400 °C": "along [0 0 1]", "log₁₀ D, with D in m²/s": {"100 °C": {"r²SCAN": -33.1, "r²SCAN+rVV10": -33.2, "PBEsol": -31.6, "RPBE": -32.4}, "400 °C": {"r²SCAN": -20.8, "r²SCAN+rVV10": -20.9, "PBEsol": -20.0, "RPBE": -20.4}, "800 °C": {"r²SCAN": -15.2, "r²SCAN+rVV10": -15.2, "PBEsol": -14.7, "RPBE": -14.9}}, "activation energy at 400 °C, eV": {"r²SCAN": 2.03, "r²SCAN+rVV10": 2.04, "PBEsol": 1.93, "RPBE": 1.98}, "log₁₀ D₀ at 400 °C, with D₀ in m²/s": {"r²SCAN": -5.6, "r²SCAN+rVV10": -5.6, "PBEsol": -5.6, "RPBE": -5.6}}, "log₁₀ of the permeability in the fastest direction, in atoms m⁻¹ s⁻¹": {"under He": {"100 °C": {"r²SCAN": -38.7, "r²SCAN+rVV10": -39.6, "PBEsol": -40.0, "RPBE": -38.5}, "400 °C": {"r²SCAN": -14.3, "r²SCAN+rVV10": -14.9, "PBEsol": -15.1, "RPBE": -14.2}, "800 °C": {"r²SCAN": -3.0, "r²SCAN+rVV10": -3.4, "PBEsol": -3.5, "RPBE": -3.0}}}}, "the lowest form, in r²SCAN": {"form": "The guest lies 1.75 Å from the nearest site, which is one of Si. Sites with no atom of their own within 0.7 Å: Si (1.8 Å from the guest), Si (1.8 Å from the guest). An atom of Si (2.5 Å from the guest) lies off the sites, or shares one. An atom of Si (2.5 Å from the guest) lies off the sites, or shares one.", "guest's nearest atoms' distances, Å": {"Pd": [2.42, 2.42, 2.42, 2.94, 2.94, 2.94, 2.94, 2.94, 2.94], "Si": [2.52, 2.52]}, "guest's Bader charge, e": -0.09, "guest's Bader volume, Å³": 5.4, "quanta of the guest's vibrations, meV": [48, 48, 61], "relaxation volume, Å³": 12.7, "strain energy of the fixed cell, eV": 0.06, "atoms around the guest (x y z from it, Å)": "Pd -0.65 -2.33 0.00; Pd -1.69 1.73 0.00; Pd 2.34 0.60 0.00; Si 0.00 0.00 2.52; Si 0.00 0.00 -2.52; Pd -2.28 -0.41 1.81; Pd 1.49 -1.77 1.81; Pd 0.79 2.18 1.81; Pd -2.28 -0.41 -1.81; Pd 1.49 -1.77 -1.81; Pd 0.79 2.18 -1.81"}, "the highest saddle for travel within the (0 0 1) plane, in r²SCAN": {"on a hop in which": "the guest moves 3.74 Å", "form": "The guest lies 1.44 Å from the nearest site, which is one of Pd.", "guest's nearest atoms' distances, Å": {"Pd": [1.83, 2.1, 2.15]}, "guest's Bader charge, e": -0.08, "guest's Bader volume, Å³": 4.0, "quanta of the guest's vibrations across the path, meV": [71, 99], "relaxation volume, Å³": 11.9, "strain energy of the fixed cell, eV": 0.06, "atoms around the guest (x y z from it, Å)": "Pd -1.82 -0.03 0.13; Pd 0.83 0.04 -1.92; Pd 0.80 0.04 2.00; Si 2.51 0.03 0.06; Pd 1.40 -2.27 0.05; Pd 1.33 2.31 0.05; Si -0.80 -1.87 -1.91; Si -0.76 1.96 -1.88; Si -0.82 -1.86 1.98; Si -0.77 1.95 1.96"}, "the highest saddle for travel in all three dimensions, in r²SCAN": {"on a hop in which": "the guest moves 3.53 Å, an atom of Pd moves 2.04 Å, an atom of Pd moves 2.04 Å and an atom of Si moves 1.25 Å", "form": "The guest lies 1.64 Å from the nearest site, which is one of Pd.", "guest's nearest atoms' distances, Å": {"Pd": [1.94, 2.2, 2.2, 2.42], "Si": [2.22]}, "guest's Bader charge, e": -0.1, "guest's Bader volume, Å³": 4.0, "quanta of the guest's vibrations across the path, meV": [67, 81], "relaxation volume, Å³": 14.7, "strain energy of the fixed cell, eV": 0.09, "atoms around the guest (x y z from it, Å)": "Pd 1.83 0.64 0.00; Pd -1.00 0.01 1.96; Pd -1.00 0.01 -1.96; Si 0.78 -2.08 0.00; Pd -1.05 2.18 0.00; Si -2.55 0.21 0.00; Pd -1.62 -2.07 0.00; Si 0.65 2.11 1.78; Si 0.65 2.11 -1.78; Pd 2.46 -1.50 1.67; Pd 2.46 -1.50 -1.67"}, "path": {"about": "These hops can be repeated without end, with any steps between forms that differ by under 0.35 Å, which are taken to have no barrier and aren't listed. Energies here are r²SCAN's with the quicker settings, which can be 0.1 eV or more off, over form A, which is the lowest. A form with no energy wasn't fully relaxed in DFT, and its shape may be a learned potential's.", "forms": {"A": {"energy, eV": 0.0, "form": "The guest lies 1.75 Å from the nearest site, which is one of Si. Sites with no atom of their own within 0.7 Å: Si (1.8 Å from the guest), Si (1.8 Å from the guest). An atom of Si (2.5 Å from the guest) lies off the sites, or shares one. An atom of Si (2.5 Å from the guest) lies off the sites, or shares one.", "guest's nearest atoms' distances, Å": {"Pd": [2.42, 2.42, 2.42, 2.94, 2.94, 2.94, 2.94, 2.94, 2.94], "Si": [2.52, 2.52]}}}, "hops": [{"from": "A", "to": "A", "in which": "the guest moves 3.74 Å", "top, eV": 1.72}]}, "run_times": ["a perfect crystal, relaxed in r²SCAN in VASP, 4 runs (1 to 9 atoms): 72 to 520 s each on 32 vCPUs (AMD EPYC, Intel Xeon).", "a perfect crystal, relaxed in PBEsol in VASP, 3 runs (1 to 9 atoms): 35 to 534 s each on 32 vCPUs (AMD EPYC, Intel Xeon).", "a perfect crystal, relaxed in RPBE in VASP, 3 runs (1 to 9 atoms): 33 to 388 s each on 32 vCPUs (AMD EPYC, Intel Xeon).", "a perfect crystal, relaxed in r²SCAN+rVV10 in VASP, 3 runs (1 to 9 atoms): 38 to 1,070 s each on 32 vCPUs (AMD EPYC, Intel Xeon).", "a reference gas, relaxed in r²SCAN in VASP, with its vibrations (1 atoms): 48 s on 16 vCPUs (AMD EPYC).", "a reference gas, relaxed in PBEsol in VASP, with its vibrations (1 atoms): 33 s on 16 vCPUs (AMD EPYC).", "a reference gas, relaxed in RPBE in VASP, with its vibrations (1 atoms): 43 s on 16 vCPUs (AMD EPYC).", "a reference gas, relaxed in r²SCAN+rVV10 in VASP, with its vibrations (1 atoms): 65 s on 16 vCPUs (AMD EPYC).", "single points in r²SCAN and r²SCAN+rVV10 in VASP, with Bader charges by critic2, and r²SCAN's levels on the fine mesh, 4 runs (108 to 109 atoms): 1,413 to 6,024 s each on 32 vCPUs (AMD EPYC, Intel Xeon).", "a PBEsol single point in VASP, on the coarse mesh, 4 runs (108 to 109 atoms): 367 to 891 s each on 16 vCPUs (AMD EPYC, Intel Xeon).", "a RPBE single point in VASP, on the coarse mesh, 4 runs (108 to 109 atoms): 615 to 755 s each on 16 vCPUs (AMD EPYC, Intel Xeon).", "a search for forms and paths with the learned potential PET-MAD-S 1.6, which only proposes structures (109 atoms): 1,126 s on 8 vCPUs (AMD EPYC).", "a search for forms and paths with the learned potential PET-OMAD-S 1.0, which only proposes structures (109 atoms): 796 s on 8 vCPUs (Intel Xeon).", "the choice of the next runs, with any further paths from the learned potential PET-MAD-S 1.6, 8 runs: 1 to 4 s each on 4 vCPUs (AMD EPYC, Intel Xeon).", "a r²SCAN single point in VASP, to screen a proposed structure, 35 runs (109 atoms): 392 to 1,053 s each on 16 vCPUs (AMD EPYC, Intel Xeon).", "a r²SCAN relaxation in VASP, with the guest's force constants (109 atoms): 1,644 s on 32 vCPUs (AMD EPYC).", "a r²SCAN search for a saddle in VASP, with the guest's force constants and a descent to its ends, 5 runs (109 atoms): 996 to 12,922 s each on 32 vCPUs (AMD EPYC).", "PBEsol single points in VASP, with and without spin, 2 runs (109 atoms): 1,211 to 1,520 s each on 16 vCPUs (AMD EPYC, Intel Xeon)."]}